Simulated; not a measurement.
{"film": "amorphous In–Ga–Zn oxide (In:Ga:Zn = 10:1:1)", "defect": "an added H₂ molecule", "series": "H₂ molecules in amorphous In–Ga–Zn oxide (In:Ga:Zn = 10:1:1), from site to site", "method": "Plane-wave PAW DFT in our DFT code, at the one k-point (¼, ¼, ¼) and at the film's own fixed lattice. r²SCAN found the structures, with the middle of a smooth cutoff at 330 eV in the searches and then at 540 eV. HSE06, DD-PBE0 and HISS are single points at those structures, at 510 eV. DD-PBE0 has 1/ε∞ = 0.25 of exact exchange, by the film's calculated ε∞, and HISS is a double range-separated hybrid. An even number of electrons was relaxed without spin, and then tested for a lower magnetic state in r²SCAN, but in the hybrids only at saddles with a narrow gap. \"HSE06, relaxed\" is no single point, but has each structure converged again in HSE06. At each charge DFT relaxed starting structures about the site, and for a full shell that stayed there a learned potential proposed more. The lowest form at the site was taken, which needn't be the lowest in the cell. Where hops were searched, it then settled, step by step, into any lower minimum that it reaches with its electrons kept, either over less than 0.2 eV or, if that minimum is no hop away, by a way no higher than its lowest hop. Values are for the settled form unless they say otherwise. Only intact H₂ was searched, and a split pair may lie lower. Its turning is treated as a harmonic vibration, which is crude in a wide void. A hop moves an O or H by over 1.5 Å to another site, or changes what an H is bonded to. It keeps any trapped electrons at every minimum and saddle on its way, and in r²SCAN has a barrier back of at least 0.15 eV. Its barrier is r²SCAN's highest saddle over the start, with no zero-point energy or correction for images. Where it has several, those within 0.1 eV of that one were tested too, and some lower ones, as where its prefactor is large. Its rate adds the waiting time over any of them that lengthens the wait by a quarter or more in some method. An untested one may still be the slowest. A rate is along that one way, and counts no time in any minimum but the start. A hop's end may fall further. A single hop may be undone, so these aren't the activation energies of diffusion. Climbing-image nudged elastic bands (NEBs) ran towards the likeliest neighbouring minima. A saddle was sought at each hump, and any that converged was relaxed down both sides, until saddles, or NEBs with no hump, joined the two ends, or a few rounds had run. The lowest hops found are given, with each sort of end in turn. Rates are from harmonic transition-state theory with quantum modes and no thermal expansion, times Skodje and Truhlar's tunnelling factor for a parabolic barrier. A prefactor is one saddle's rate divided by exp(−barrier/kT), so it includes the zero-point energy, which the barrier leaves out. Every method's rate has r²SCAN's prefactor, in which any other mode within 15 cm⁻¹ of zero counts as 15. The modes are the whole cell's, at the lower cutoff. Structures and charges are r²SCAN's. In, Ga and Zn count as bonded to O within 2.65, 2.35 and 2.5 Å, and to H within 2.45, 2.2 and 2.25. A bond to O is broken or made if it passes that by 0.15 Å on both sides. Coordinates are in Å from the O, the vacant site, the H or the middle of two H.", "film's_making": "The film is modelled by 7 cubic, periodic and stoichiometric cells of 177 atoms, with no surface and no hydrogen of their own. A learned potential cooled each from a melt, at 30 K/ps from 1,900 to 700 K, at no pressure. Most compositions were cooled more slowly, but those like this one then tend to crystallise. 1 more of this film's cells was dropped for beginning to crystallise. r²SCAN relaxed the cells to zero pressure, though a cube keeps a shear stress of about 1 GPa, and aged them: it put a vacancy (neutral, and +2) or a proton at each O, or a hydride beside each metal atom, relaxed, undid that and relaxed again, and kept any form that was over 0.04 eV lower with no O–O or metal–metal bond. A wider search can still find lower ones. A sputtered or ALD film isn't made so, and its structure may differ.", "known_errors": "At 34 sites r²SCAN's search was repeated with twice the effort and another seed. Of their 50 lowest barriers, 37 stayed within 0.05 eV. The rest moved by a median of 24%, and three several-fold, mostly as the defect began in another form. At the full cutoff and with opposite finite differences, 12 hops' r²SCAN prefactors moved by 0.08 of a decade (root mean square; 20%), but the harmonic approximation itself wasn't tested. Converged again in cells eight times as large, in r²SCAN at the lower cutoff, 61 barriers moved by 0.10 eV (root mean square; 12% of their mean), and most where the defect rearranges the film widely. Nine more had saddles whose filled level lay over r²SCAN's conduction edge or within 0.3 eV of it, and at least four of those ionised. Even with their electrons kept at the defect, the nine fell by 25% on average (17% in HSE06 at those structures), and two by over 75%. At the same structures, 31 r²SCAN barriers differed in VASP by 0.05 eV (root mean square; 6%). Against the RPA at the same structures, 36 barriers of defects with H were on average 12% lower in r²SCAN, and 7 to 8% in HSE06 and DD-PBE0, while HISS's scattered by 12%. For 24 of bare vacancies, the root mean square difference was 5% in HSE06 and DD-PBE0, 10% in r²SCAN and 14% in HISS.", "lab_check": "We found no measured barrier or rate that is known to be this defect's, so these values are unchecked. Models of films' anneals and transistors' drift that were built on like calculations have missed their tests against measurements.", "cell": {"atoms": "In60 Ga6 Zn6 O105", "side_Å": 13.31, "film's_density_g/cm³": 6.57}, "site": "cell 6, site 116, an O that was chosen beside its cell's widest void", "charges": [{"charge": "0", "start": {"hydrogen_is": "H₂", "hydrogen": [{"nearest_O_Å": 2.305, "other_H_Å": 0.749, "Bader_charge_e": -0.09}, {"nearest_O_Å": 2.16, "other_H_Å": 0.749, "Bader_charge_e": 0.07}]}, "search": "33 relaxations at neighbouring places, 30 NEBs and 38 saddles", "hops": [{"hop": "from H₂ to one H on metal and a hydroxyl", "saddles_on_the_way": 1, "H_moves_Å": [1.12, 0.78], "film's_change": {"furthest_move": "O by 0.77 Å", "move_over_0.5_Å": "3 O and 2 In", "bonds_broken": "3 In–O", "bonds_made": "5 In–O"}, "saddle": {"its_unstable_mode_moves_most": "H", "hydrogen": [{"nearest_O_Å": 1.317, "next_O_Å": 2.47, "between_those_O_Å": 2.88, "nearest_O's_metals": "Zn at 2.00 Å (5 O), Zn at 2.03 Å (5 O), In at 2.11 Å (6 O)", "other_H_Å": 0.94, "Bader_charge_e": 0.36}, {"nearest_O_Å": 2.258, "its_metals": "Zn at 1.84 Å (4 O)", "other_H_Å": 0.94, "Bader_charge_e": -0.36}], "atoms_within_3.5_Å_of_the_moving_H_xyz": "H 0.00 0.00 0.00; H -0.25 -0.87 -0.25; O 0.35 1.23 0.33; Zn -0.58 -1.81 1.30; O -1.65 -0.22 1.83; Zn 2.07 0.85 1.26; Zn -0.50 1.46 2.15; In -0.12 2.19 -1.49; O 0.75 0.60 -2.62; O 2.96 -0.07 -0.29; O 1.38 -2.23 1.42; O -2.15 1.77 -1.24; In -2.95 0.65 0.37; O 0.93 -2.47 -2.00; O 1.04 0.62 3.08; In 2.46 -2.13 -0.64", "imaginary_wavenumber_cm⁻¹": 789}, "end": {"hydrogen_is": "one H on metal and a hydroxyl", "hydrogen": [{"nearest_O_Å": 1.002, "next_O_Å": 2.47, "between_those_O_Å": 2.86, "nearest_O's_metals": "Zn at 2.06 Å (5 O), Zn at 2.13 Å (5 O), In at 2.17 Å (6 O)", "other_H_Å": 1.474, "Bader_charge_e": 0.56}, {"nearest_O_Å": 2.477, "its_metals": "Zn at 1.66 Å (4 O)", "other_H_Å": 1.474, "Bader_charge_e": -0.42}]}, "end_over_the_start_eV": {"r²SCAN": 0.34, "HSE06": 0.42, "DD-PBE0": 0.42, "HISS": 0.6, "HSE06, relaxed": 0.4}, "barrier_eV": {"r²SCAN": 0.58, "HSE06": 0.68, "DD-PBE0": 0.68, "HISS": 0.85, "HSE06, relaxed": 0.64}, "barrier's_range_across_methods": {"eV": 0.27, "percent_of_their_mean": 40}, "zero-point_change_eV": -0.06, "rates": {"100 °C": {"prefactor_THz": 40.0, "log10_of_the_rate_per_second": {"r²SCAN": 5.8, "HSE06": 4.5, "DD-PBE0": 4.4, "HISS": 2.1, "HSE06, relaxed": 4.9}, "range_in_decades": 3.7, "H's_rate_over_D's": 2.6}, "250 °C": {"prefactor_THz": 18.0, "log10_of_the_rate_per_second": {"r²SCAN": 7.7, "HSE06": 6.7, "DD-PBE0": 6.7, "HISS": 5.0, "HSE06, relaxed": 7.0}, "range_in_decades": 2.6, "H's_rate_over_D's": 2.2}, "400 °C": {"prefactor_THz": 11.0, "log10_of_the_rate_per_second": {"r²SCAN": 8.7, "HSE06": 8.0, "DD-PBE0": 8.0, "HISS": 6.7, "HSE06, relaxed": 8.2}, "range_in_decades": 2.0, "H's_rate_over_D's": 2.0}}, "notes": ["At the end, in r²SCAN, the highest filled level lies over the conduction edge or within 0.3 eV of it, so in a larger cell the band may take its electrons."]}, {"hop": "from H₂ to one H on metal and a hydroxyl", "saddles_on_the_way": 1, "H_moves_Å": [0.42, 1.47], "film's_change": {"furthest_move": "Zn by 0.85 Å", "move_over_0.5_Å": "1 Zn and 1 O", "bonds_broken": "1 In–O and 1 Zn–O", "bonds_made": "2 In–O"}, "saddle": {"its_unstable_mode_moves_most": "H", "hydrogen": [{"nearest_O_Å": 2.276, "its_metals": "Zn at 1.84 Å (3 O)", "other_H_Å": 0.941, "Bader_charge_e": -0.38}, {"nearest_O_Å": 1.343, "next_O_Å": 2.42, "between_those_O_Å": 2.97, "nearest_O's_metals": "In at 2.08 Å (4 O), In at 2.20 Å (6 O), In at 2.31 Å (6 O)", "other_H_Å": 0.941, "Bader_charge_e": 0.37}], "atoms_within_3.5_Å_of_the_moving_H_xyz": "H 0.00 0.00 0.00; H -0.42 -0.42 0.73; O 0.53 0.79 -0.95; O 0.87 -2.15 -0.67; In -0.32 2.56 0.04; Zn -0.62 -1.31 2.33; In 2.53 1.25 -0.62; O -2.26 1.88 0.21; O 2.78 0.21 1.19; O 0.53 2.28 1.95; In 2.37 -1.89 0.73; In -0.11 1.26 -3.12; O -2.02 0.42 -2.69", "imaginary_wavenumber_cm⁻¹": 725}, "end": {"hydrogen_is": "one H on metal and a hydroxyl", "hydrogen": [{"nearest_O_Å": 2.667, "its_metals": "Zn at 1.59 Å (3 O)", "other_H_Å": 2.013, "Bader_charge_e": -0.42}, {"nearest_O_Å": 0.985, "next_O_Å": 1.92, "between_those_O_Å": 2.8, "nearest_O's_metals": "In at 2.12 Å (4 O), In at 2.27 Å (6 O), In at 2.36 Å (6 O)", "other_H_Å": 2.013, "Bader_charge_e": 0.62}]}, "end_over_the_start_eV": {"r²SCAN": 0.18, "HSE06": 0.2, "DD-PBE0": 0.2, "HISS": 0.29, "HSE06, relaxed": 0.21}, "barrier_eV": {"r²SCAN": 0.66, "HSE06": 0.77, "DD-PBE0": 0.78, "HISS": 0.94, "HSE06, relaxed": 0.78}, "barrier's_range_across_methods": {"eV": 0.28, "percent_of_their_mean": 35}, "zero-point_change_eV": -0.08, "rates": {"100 °C": {"prefactor_THz": 37.0, "log10_of_the_rate_per_second": {"r²SCAN": 4.6, "HSE06": 3.2, "DD-PBE0": 3.1, "HISS": 0.8, "HSE06, relaxed": 3.1}, "range_in_decades": 3.7, "H's_rate_over_D's": 2.9}, "250 °C": {"prefactor_THz": 14.0, "log10_of_the_rate_per_second": {"r²SCAN": 6.8, "HSE06": 5.7, "DD-PBE0": 5.7, "HISS": 4.1, "HSE06, relaxed": 5.7}, "range_in_decades": 2.7, "H's_rate_over_D's": 2.4}, "400 °C": {"prefactor_THz": 8.3, "log10_of_the_rate_per_second": {"r²SCAN": 7.9, "HSE06": 7.2, "DD-PBE0": 7.1, "HISS": 5.9, "HSE06, relaxed": 7.1}, "range_in_decades": 2.1, "H's_rate_over_D's": 2.1}}}, {"hop": "H₂ moves to another place", "saddles_on_the_way": 2, "H_moves_Å": [4.23, 3.57], "film's_change": {"furthest_move": "O by 1.33 Å", "move_over_0.5_Å": "4 O", "bonds_broken": "3 In–O and 2 Zn–O", "bonds_made": "2 In–O and 1 Zn–O"}, "saddle": {"its_unstable_mode_moves_most": "H", "hydrogen": [{"nearest_O_Å": 1.996, "its_metals": "In at 2.39 Å (4 O), In at 2.40 Å (6 O)", "other_H_Å": 0.754, "Bader_charge_e": -0.11}, {"nearest_O_Å": 1.745, "other_H_Å": 0.754, "Bader_charge_e": 0.07}], "atoms_within_3.5_Å_of_the_moving_H_xyz": "H 0.00 0.00 0.00; H -0.21 -0.58 0.43; O 0.03 1.99 0.13; In 1.73 1.30 1.03; In -1.01 1.34 -1.72; O -0.31 -2.24 0.97; O -0.44 -0.81 -2.43; In -0.39 -2.50 -1.10; O 1.01 1.47 -2.31; O 2.55 -1.84 0.10; O 1.67 0.07 2.69; O -2.87 0.32 -1.34; In 1.33 -2.02 2.24; In -1.41 2.77 1.42", "imaginary_wavenumber_cm⁻¹": 332}, "end": {"hydrogen_is": "H₂", "hydrogen": [{"nearest_O_Å": 2.293, "its_metals": "In at 2.37 Å (4 O)", "other_H_Å": 0.752, "Bader_charge_e": -0.02}, {"nearest_O_Å": 2.02, "its_metals": "In at 2.45 Å (4 O)", "other_H_Å": 0.752, "Bader_charge_e": -0.01}]}, "end_over_the_start_eV": {"r²SCAN": 0.72, "HSE06": 0.68, "DD-PBE0": 0.67, "HISS": 0.61, "HSE06, relaxed": 0.67}, "barrier_eV": {"r²SCAN": 1.41, "HSE06": 1.32, "DD-PBE0": 1.32, "HISS": 1.25, "HSE06, relaxed": 1.3}, "barrier's_range_across_methods": {"eV": 0.16, "percent_of_their_mean": 12}, "zero-point_change_eV": 0.04, "rates": {"100 °C": {"prefactor_THz": 1.8, "log10_of_the_rate_per_second": {"r²SCAN": -6.8, "HSE06": -5.5, "DD-PBE0": -5.5, "HISS": -4.6, "HSE06, relaxed": -5.4}, "range_in_decades": 2.2, "H's_rate_over_D's": 1.3}, "250 °C": {"prefactor_THz": 2.3, "log10_of_the_rate_per_second": {"r²SCAN": -1.2, "HSE06": -0.3, "DD-PBE0": -0.3, "HISS": 0.3, "HSE06, relaxed": -0.2}, "range_in_decades": 1.6, "H's_rate_over_D's": 1.3}, "400 °C": {"prefactor_THz": 2.5, "log10_of_the_rate_per_second": {"r²SCAN": 1.8, "HSE06": 2.5, "DD-PBE0": 2.5, "HISS": 3.0, "HSE06, relaxed": 2.6}, "range_in_decades": 1.2, "H's_rate_over_D's": 1.4}}}]}], "note_on_the_runs": "A run of rough relaxations has up to four, with the time of all and the steps of the longest.", "run_times": ["rough r²SCAN relaxations of a search, in our DFT code, 9 runs (179 atoms): 199 to 708 s each on 8 vCPUs (AMD EPYC, Intel Xeon).", "rough r²SCAN bands, with their saddles and descents, in our DFT code, 30 runs (179 atoms): 170 to 2,544 s each on 8 vCPUs (AMD EPYC, Intel Xeon).", "r²SCAN saddle search and single point, in our DFT code, 3 runs (179 atoms): 240 to 414 s each on 8 vCPUs (AMD EPYC, Intel Xeon).", "single points in HSE06, DD-PBE0, HISS, with the search for lower states, in our DFT code, 5 runs (179 atoms): 689 to 2,611 s each on 16 vCPUs (AMD EPYC).", "HSE06 saddle search and single point, in our DFT code (179 atoms): 2,236 s on 16 vCPUs (AMD EPYC).", "r²SCAN relaxation and single point, in our DFT code, 3 runs (179 atoms): 188 to 216 s each on 8 vCPUs (AMD EPYC).", "HSE06 relaxation and single point, in our DFT code (179 atoms): 33 s on one H100.", "the whole cell's rough r²SCAN force constants, by finite differences, in our DFT code, 3 runs (179 atoms): 4,271 to 4,765 s each on 16 vCPUs (AMD EPYC 9R45).", "single points in HSE06, DD-PBE0, HISS, with the search for lower states, in our DFT code (179 atoms): 45 s on one H100.", "HSE06 saddle search and single point, in our DFT code, 2 runs (179 atoms): 36 to 38 s each on one H100.", "HSE06 relaxation and single point, in our DFT code, 2 runs (179 atoms): 462 to 705 s each on 16 vCPUs (AMD EPYC, Intel Xeon).", "the whole cell's rough r²SCAN force constants, by finite differences, in our DFT code (179 atoms): 261 s on one H100."]}